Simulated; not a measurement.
{"material": "F-43m CdS(110) on Fm-3m HfO₂(110)", "family": "junctions of semiconductors and insulators", "design": {"substrate": "HfO2 Fm-3m", "film": "CdS F-43m", "fit": 1}, "method": "One abrupt interface between two stoichiometric slabs in vacuum, at 0 K, with the film strained to the substrate. Indices are on the axes of each space group's standard setting. Each crystal was relaxed beforehand in r²SCAN+rVV10 in VASP. The learned potential PET-MAD ranked its faces and endings, and with D3 chose the arrangement, and but for magnetic metals and some other magnets set the film's thinning and inner displacements and each slab's far face, which DFT holds as they are. r²SCAN+rVV10 in our DFT code (PAW, 480 eV, dipole correction) relaxed up to 6 Å on each side of the interface, and the same atoms of each slab alone, for up to three pairs of endings. The values are those of the pair with the highest work of separation less the cost of its two cuts, which is the potential's less what the bare slabs gain in DFT. Band edges are those of the unstrained bulk crystals in HSE06, plus any spin–orbit shift from r²SCAN in VASP, lined up by the atoms' potentials in each slab's middle, and followed to the interface along any field there.", "check_against_measurements": {"summary": "The valence offsets were compared with published measurements on 103 pairs, whatever face was measured, and the conduction offsets on 40, many of them derived from measured gaps. They were 0.91 and 0.93 eV off (root mean square). Half of the valence offsets were within 0.38 eV, but 19 missed by over 1 eV, and the worst by 3.9 eV. Sorted afterwards, those with a face that is said to be made neutral by a partly filled plane, or with a warning of a field, did no better than predicting no change, and those with a gap of over 6 eV were about 1.2 eV off. The work and the dipole are unchecked. About a fifth of the library was added after this comparison: most of its magnets, ordered alloys and semimetals, every crystal of over 24 atoms, and those with Pr, Nd or a noble gas.", "properties": {"valence offset": {"bar": "missed, with a mean error in a change of 0.92 eV, against a bar of 0.35 and 1.76 for predicting no change", "least_change_taken_as_resolved": "0.95 eV"}, "conduction offset": {"bar": "missed, with a mean error in a change of 0.70 eV, against a bar of 0.35 and 1.42 for predicting no change", "least_change_taken_as_resolved": "0.95 eV"}}}, "known_limit": "Our DFT code often warns that a k-mesh, which is shifted off Γ, lacks the crystal's symmetry. For 107 bulk crystals with that warning, the HSE06 gaps were within 0.1 eV of VASP's. Its effect on the slabs is untested.", "warnings": ["Nothing tests how far the two crystals would react in time, or whether this interface could be grown. Other faces, endings or oxygen contents can give very different values."], "substrate": {"formula": "HfO2", "space_group": "Fm-3m", "lattice_lengths_A": [5.038, 5.038, 5.038], "face": "(110)", "cells_in_the_ending": 1, "outer_planes_before_relaxing": "HfO₂, HfO₂ at 1.8 Å", "on_the_relaxed_bare_face": "each element's outermost atom lies at a depth of 0.0 Å for O and 0.3 Å for Hf", "hse06_gap_eV": 5.43, "r2scan_rvv10_gap_without_spin_orbit_coupling_eV": 4.29, "spin_orbit_coupling_included": true, "bare_ionisation_energy_eV": 6.62, "bare_electron_affinity_eV": 1.19}, "film": {"formula": "CdS", "space_group": "F-43m", "lattice_lengths_A": [5.862, 5.862, 5.862], "face": "(110)", "cells_in_the_ending": 1, "outer_planes_before_relaxing": "CdS, CdS at 2.1 Å", "on_the_relaxed_bare_face": "each element's outermost atom lies at a depth of 0.0 Å for S and 0.7 Å for Cd", "note": "The lattice lengths are the unstrained crystal's, and the bare levels the strained film's.", "hse06_gap_eV": 2.11, "r2scan_rvv10_gap_without_spin_orbit_coupling_eV": 1.5, "spin_orbit_coupling_included": true, "bare_ionisation_energy_eV": 6.68, "bare_electron_affinity_eV": 4.57}, "fit": "3 cells of CdS(110) on 4 of HfO₂(110), with [1-1-2] along [1-10], in 71.8 Å² and 198 atoms; the film is strained by −0.8% and −0.8% in the plane and +0.8% along its normal", "values": {"valence_offset_eV": 1.2, "conduction_offset_eV": -2.12, "work_of_separation_J_per_m2": 0.79, "shortest_distance_across_A": 2.23, "interface_dipole_eV": 1.26, "alignment": "straddling (type I), with the lower conduction edge in CdS and the higher valence edge in CdS"}, "standard_errors": {}, "definitions": {"valence_offset_eV": "The film's valence edge less the substrate's.", "conduction_offset_eV": "The film's conduction edge less the substrate's.", "work_of_separation_J_per_m2": "The energy to part the interface into two relaxed slabs, with the film still strained.", "shortest_distance_across_A": "The shortest distance between an atom of the substrate and one of the film.", "interface_dipole_eV": "How far joining raises the film's levels against the substrate's, from where a common vacuum level puts them."}, "search": ["the learned potential PET-MAD, with D3's dispersion, relaxed 32 placings, and has a work of separation of 0.79 J/m² for this one", "HfO₂ ends, before relaxing and in one cell of its face, in HfO₂, HfO₂ at 1.8 Å", "CdS ends, before relaxing and in one cell of its face, in CdS, CdS at 2.1 Å"], "other_endings": [], "bonding": "shortest distance across 2.23 Å (Cd–O, the film's atom first); contacts within 1.17 times their covalent radii and 0.7 Å of both atoms' shortest: Cd–O 4.2 per nm² at 2.23–2.29 Å, S–Hf 2.8 per nm² at 2.58–2.79 Å", "structure": {"cell_A": [[7.125, 0.0, 0.0], [0.0, 10.076, 0.0], [0.0, 0.0, 56.0]], "symbols": "Hf O O Hf O O Hf O O Hf O O Hf O O Hf O O Hf O O Hf O O Hf O O Hf O O Hf O O Hf O O Hf O O Hf O O Hf O O Hf O O Hf O O Hf O O Hf O O Hf O O Hf O O Hf O O Hf O O Hf O O Hf O O Hf O O Hf O O Hf O O Hf O O Hf O O Hf O O Hf O O Hf O O Hf O O Hf O O Hf O O Hf O O Hf O O Hf O O Hf O O Hf O O Hf O O Hf O O Hf O O Cd S Cd S Cd S Cd S Cd S Cd S Cd S Cd S Cd S Cd S Cd S Cd S Cd S Cd S Cd S Cd S Cd S Cd S Cd S Cd S Cd S Cd S Cd S Cd S Cd S Cd S Cd S Cd S Cd S Cd S Cd S Cd S Cd S", "substrate_atoms": 132, "positions_from_the_learned_potential_A": [[3.56, 10.07, 7.57], [1.78, 1.21, 7.32], [1.78, 3.82, 7.32], [1.78, 2.52, 8.97], [3.56, 3.76, 9.14], [0.0, 1.26, 9.14], [7.12, 0.0, 11.0], [1.78, 1.26, 10.92], [1.78, 3.78, 10.92], [1.78, 2.52, 12.71], [0.0, 3.78, 12.71], [3.56, 1.26, 12.71], [0.0, 0.0, 14.49], [1.78, 1.26, 14.49], [1.78, 3.78, 14.49], [1.78, 2.52, 16.27], [0.0, 3.78, 16.27], [0.0, 1.26, 16.27], [0.0, 0.0, 18.05], [1.78, 1.26, 18.05], [1.78, 3.78, 18.05], [1.78, 2.52, 19.83], [0.0, 3.78, 19.83], [0.0, 1.26, 19.83], [7.12, 10.03, 21.63], [1.81, 1.34, 21.56], [1.69, 3.88, 21.72], [1.67, 2.55, 23.3], [6.86, 3.6, 23.59], [0.17, 1.12, 23.49], [0.05, 9.81, 25.08], [1.54, 0.77, 26.05], [1.8, 3.53, 25.1], [3.56, 5.03, 7.57], [1.78, 6.25, 7.32], [1.78, 8.86, 7.32], [1.78, 7.55, 8.97], [3.56, 8.8, 9.14], [0.0, 6.3, 9.14], [7.12, 5.04, 11.0], [1.78, 6.3, 10.92], [1.78, 8.82, 10.92], [1.78, 7.56, 12.71], [0.0, 8.82, 12.71], [3.56, 6.3, 12.71], [0.0, 5.04, 14.49], [1.78, 6.3, 14.49], [1.78, 8.82, 14.49], [1.78, 7.56, 16.27], [0.0, 8.82, 16.27], [0.0, 6.3, 16.27], [0.0, 5.04, 18.05], [1.78, 6.3, 18.05], [1.78, 8.82, 18.05], [1.78, 7.56, 19.83], [0.0, 8.82, 19.83], [0.0, 6.3, 19.83], [7.07, 5.11, 21.55], [1.79, 6.37, 21.54], [1.86, 8.88, 21.79], [1.85, 7.41, 23.42], [6.95, 8.67, 23.29], [0.15, 6.14, 23.46], [0.22, 4.89, 25.15], [1.86, 6.05, 25.28], [1.79, 8.72, 24.9], [0.0, 10.07, 7.57], [5.34, 1.21, 7.32], [5.34, 3.82, 7.32], [5.35, 2.52, 8.97], [0.0, 3.76, 9.14], [3.56, 1.26, 9.14], [3.56, 0.0, 11.0], [5.34, 1.26, 10.92], [5.34, 3.78, 10.92], [5.34, 2.52, 12.71], [3.56, 3.78, 12.71], [7.12, 1.26, 12.71], [3.56, 0.0, 14.49], [5.34, 1.26, 14.49], [5.34, 3.78, 14.49], [5.34, 2.52, 16.27], [3.56, 3.78, 16.27], [3.56, 1.26, 16.27], [3.56, 0.0, 18.05], [5.34, 1.26, 18.05], [5.34, 3.78, 18.05], [5.34, 2.52, 19.83], [3.56, 3.78, 19.83], [3.56, 1.26, 19.83], [3.6, 0.0, 21.6], [5.24, 1.44, 21.84], [5.37, 4.01, 21.41], [5.26, 2.25, 23.78], [3.66, 3.63, 23.24], [3.19, 1.15, 23.71], [3.32, 10.01, 25.32], [5.32, 0.66, 25.03], [4.71, 3.25, 25.53], [0.0, 5.03, 7.57], [5.34, 6.25, 7.32], [5.34, 8.86, 7.32], [5.35, 7.55, 8.97], [0.0, 8.8, 9.14], [3.56, 6.3, 9.14], [3.56, 5.04, 11.0], [5.34, 6.3, 10.92], [5.34, 8.82, 10.92], [5.34, 7.56, 12.71], [3.56, 8.82, 12.71], [7.12, 6.3, 12.71], [3.56, 5.04, 14.49], [5.34, 6.3, 14.49], [5.34, 8.82, 14.49], [5.34, 7.56, 16.27], [3.56, 8.82, 16.27], [3.56, 6.3, 16.27], [3.56, 5.04, 18.05], [5.34, 6.3, 18.05], [5.34, 8.82, 18.05], [5.34, 7.56, 19.83], [3.56, 8.82, 19.83], [3.56, 6.3, 19.83], [3.63, 5.06, 21.55], [5.38, 6.5, 21.74], [5.33, 9.08, 21.38], [5.42, 7.33, 23.79], [3.91, 8.7, 23.68], [3.53, 6.17, 23.38], [3.51, 4.77, 24.94], [5.35, 5.76, 25.14], [6.1, 8.21, 25.69], [4.81, 3.41, 48.02], [6.95, 4.42, 48.68], [0.91, 3.65, 46.56], [0.92, 1.13, 46.38], [4.49, 3.64, 44.31], [6.88, 4.47, 44.4], [0.89, 3.67, 42.28], [0.9, 1.14, 42.28], [4.45, 3.67, 40.19], [6.84, 4.5, 40.19], [0.89, 3.67, 38.1], [0.9, 1.14, 38.1], [4.45, 3.67, 36.01], [6.84, 4.5, 36.01], [0.89, 3.67, 33.92], [0.9, 1.14, 33.92], [4.45, 3.7, 31.79], [6.87, 4.5, 31.83], [1.02, 3.81, 29.73], [0.61, 1.31, 30.0], [4.85, 3.18, 27.75], [6.92, 4.65, 27.68], [0.06, 6.77, 48.02], [2.2, 7.78, 48.68], [3.28, 7.01, 46.56], [3.29, 4.49, 46.38], [6.86, 7.0, 44.31], [2.13, 7.83, 44.4], [3.26, 7.03, 42.28], [3.28, 4.5, 42.28], [6.82, 7.03, 40.19], [2.09, 7.85, 40.19], [3.26, 7.03, 38.1], [3.28, 4.5, 38.1], [6.82, 7.03, 36.01], [2.09, 7.85, 36.01], [3.26, 7.03, 33.92], [3.28, 4.5, 33.92], [6.88, 7.02, 31.85], [2.15, 7.82, 31.8], [3.29, 6.95, 29.67], [3.45, 4.4, 29.56], [6.88, 7.27, 27.55], [2.2, 7.93, 27.71], [2.44, 0.06, 48.02], [4.58, 1.06, 48.68], [5.66, 0.3, 46.56], [5.67, 7.85, 46.38], [2.12, 0.28, 44.31], [4.5, 1.11, 44.4], [5.64, 0.31, 42.28], [5.65, 7.85, 42.28], [2.07, 0.31, 40.19], [4.47, 1.14, 40.19], [5.64, 0.31, 38.1], [5.65, 7.85, 38.1], [2.07, 0.31, 36.01], [4.47, 1.14, 36.01], [5.64, 0.31, 33.92], [5.65, 7.85, 33.92], [2.02, 0.26, 31.85], [4.37, 1.16, 31.91], [5.48, 0.13, 29.91], [5.7, 7.74, 29.75], [1.89, 0.26, 28.24], [4.33, 0.77, 27.78]], "relaxed_positions_A": [[3.56, 10.07, 7.57], [1.78, 1.21, 7.32], [1.78, 3.82, 7.32], [1.78, 2.52, 8.97], [3.56, 3.76, 9.14], [0.0, 1.26, 9.14], [7.12, 0.0, 11.0], [1.78, 1.26, 10.92], [1.78, 3.78, 10.92], [1.78, 2.52, 12.71], [0.0, 3.78, 12.71], [3.56, 1.26, 12.71], [0.0, 0.0, 14.49], [1.78, 1.26, 14.49], [1.78, 3.78, 14.49], [1.78, 2.52, 16.27], [0.0, 3.78, 16.27], [0.0, 1.26, 16.27], [0.0, 0.0, 18.05], [1.78, 1.26, 18.05], [1.78, 3.78, 18.05], [1.78, 2.52, 19.83], [0.0, 3.78, 19.83], [0.0, 1.26, 19.83], [7.12, 10.04, 21.64], [1.81, 1.35, 21.56], [1.7, 3.89, 21.72], [1.68, 2.56, 23.3], [6.86, 3.61, 23.57], [0.19, 1.12, 23.5], [0.06, 9.81, 25.07], [1.56, 0.78, 26.03], [1.8, 3.54, 25.1], [3.56, 5.03, 7.57], [1.78, 6.25, 7.32], [1.78, 8.86, 7.32], [1.78, 7.55, 8.97], [3.56, 8.8, 9.14], [0.0, 6.3, 9.14], [7.12, 5.04, 11.0], [1.78, 6.3, 10.92], [1.78, 8.82, 10.92], [1.78, 7.56, 12.71], [0.0, 8.82, 12.71], [3.56, 6.3, 12.71], [0.0, 5.04, 14.49], [1.78, 6.3, 14.49], [1.78, 8.82, 14.49], [1.78, 7.56, 16.27], [0.0, 8.82, 16.27], [0.0, 6.3, 16.27], [0.0, 5.04, 18.05], [1.78, 6.3, 18.05], [1.78, 8.82, 18.05], [1.78, 7.56, 19.83], [0.0, 8.82, 19.83], [0.0, 6.3, 19.83], [7.06, 5.11, 21.56], [1.78, 6.38, 21.54], [1.85, 8.89, 21.78], [1.83, 7.41, 23.42], [6.95, 8.66, 23.28], [0.14, 6.14, 23.46], [0.22, 4.88, 25.14], [1.85, 6.05, 25.27], [1.81, 8.74, 24.88], [0.0, 10.07, 7.57], [5.34, 1.21, 7.32], [5.34, 3.82, 7.32], [5.35, 2.52, 8.97], [0.0, 3.76, 9.14], [3.56, 1.26, 9.14], [3.56, 0.0, 11.0], [5.34, 1.26, 10.92], [5.34, 3.78, 10.92], [5.34, 2.52, 12.71], [3.56, 3.78, 12.71], [7.12, 1.26, 12.71], [3.56, 0.0, 14.49], [5.34, 1.26, 14.49], [5.34, 3.78, 14.49], [5.34, 2.52, 16.27], [3.56, 3.78, 16.27], [3.56, 1.26, 16.27], [3.56, 0.0, 18.05], [5.34, 1.26, 18.05], [5.34, 3.78, 18.05], [5.34, 2.52, 19.83], [3.56, 3.78, 19.83], [3.56, 1.26, 19.83], [3.6, -0.0, 21.63], [5.26, 1.45, 21.83], [5.37, 4.02, 21.41], [5.26, 2.26, 23.78], [3.67, 3.63, 23.24], [3.21, 1.16, 23.7], [3.34, 10.01, 25.3], [5.33, 0.67, 25.0], [4.73, 3.26, 25.53], [0.0, 5.03, 7.57], [5.34, 6.25, 7.32], [5.34, 8.86, 7.32], [5.35, 7.55, 8.97], [0.0, 8.8, 9.14], [3.56, 6.3, 9.14], [3.56, 5.04, 11.0], [5.34, 6.3, 10.92], [5.34, 8.82, 10.92], [5.34, 7.56, 12.71], [3.56, 8.82, 12.71], [7.12, 6.3, 12.71], [3.56, 5.04, 14.49], [5.34, 6.3, 14.49], [5.34, 8.82, 14.49], [5.34, 7.56, 16.27], [3.56, 8.82, 16.27], [3.56, 6.3, 16.27], [3.56, 5.04, 18.05], [5.34, 6.3, 18.05], [5.34, 8.82, 18.05], [5.34, 7.56, 19.83], [3.56, 8.82, 19.83], [3.56, 6.3, 19.83], [3.62, 5.06, 21.56], [5.38, 6.51, 21.73], [5.33, 9.08, 21.38], [5.41, 7.34, 23.79], [3.92, 8.73, 23.63], [3.53, 6.18, 23.38], [3.51, 4.78, 24.93], [5.35, 5.76, 25.13], [6.08, 8.22, 25.67], [4.8, 3.42, 48.05], [6.93, 4.43, 48.71], [0.89, 3.66, 46.58], [0.9, 1.14, 46.41], [4.47, 3.65, 44.33], [6.86, 4.48, 44.42], [0.87, 3.68, 42.3], [0.89, 1.15, 42.3], [4.43, 3.68, 40.21], [6.82, 4.5, 40.21], [0.87, 3.68, 38.12], [0.89, 1.15, 38.12], [4.43, 3.68, 36.03], [6.82, 4.5, 36.03], [0.87, 3.68, 33.95], [0.89, 1.15, 33.94], [4.44, 3.72, 31.82], [6.86, 4.5, 31.84], [1.01, 3.82, 29.75], [0.61, 1.32, 30.01], [4.85, 3.18, 27.75], [6.91, 4.67, 27.68], [0.05, 6.78, 48.05], [2.18, 7.79, 48.71], [3.27, 7.02, 46.58], [3.28, 4.5, 46.41], [6.85, 7.01, 44.33], [2.11, 7.84, 44.42], [3.24, 7.04, 42.3], [3.26, 4.5, 42.3], [6.81, 7.04, 40.21], [2.07, 7.86, 40.21], [3.24, 7.04, 38.12], [3.26, 4.5, 38.12], [6.81, 7.04, 36.03], [2.07, 7.86, 36.03], [3.24, 7.04, 33.95], [3.26, 4.5, 33.94], [6.85, 7.02, 31.89], [2.12, 7.83, 31.83], [3.25, 6.97, 29.7], [3.43, 4.4, 29.57], [6.82, 7.28, 27.57], [2.14, 7.94, 27.72], [2.42, 0.06, 48.05], [4.56, 1.07, 48.71], [5.64, 0.31, 46.58], [5.65, 7.86, 46.41], [2.1, 0.29, 44.33], [4.49, 1.12, 44.42], [5.62, 0.32, 42.3], [5.64, 7.86, 42.3], [2.06, 0.32, 40.21], [4.45, 1.15, 40.21], [5.62, 0.32, 38.12], [5.64, 7.86, 38.12], [2.06, 0.32, 36.03], [4.45, 1.15, 36.03], [5.62, 0.32, 33.95], [5.64, 7.86, 33.94], [2.0, 0.27, 31.87], [4.35, 1.18, 31.93], [5.46, 0.14, 29.94], [5.67, 7.75, 29.78], [1.9, 0.3, 28.24], [4.34, 0.75, 27.77]], "largest_force_eV_per_A": 0.058}, "run_times": ["structure search with the learned potential PET-MAD and D3 (198 atoms): 668 s on 16 vCPUs (AMD EPYC).", "r²SCAN+rVV10 potentials and edges of a bulk crystal in our DFT code, 2 runs (2 to 3 atoms): 7 to 13 s each on 16 vCPUs (Intel Xeon).", "HSE06 band edges of a bulk crystal in our DFT code, 2 runs (2 to 3 atoms): 7 to 8 s each on 16 vCPUs (Intel Xeon).", "r²SCAN+rVV10 relaxation of a slab in our DFT code, 3 runs (66 to 198 atoms): 50 to 1,026 s each on 16 vCPUs (AMD EPYC, Intel Xeon).", "r²SCAN+rVV10 single point of a slab in our DFT code, 3 runs (66 to 198 atoms): 37 to 385 s each on 16 vCPUs (AMD EPYC)."]}